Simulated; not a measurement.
{"formula": "Ba4Cr2TaS9", "space_group": "P321", "property": "orbital make-up of the electronic states", "method": {"name": "r²SCAN, with Löwdin's projections of the states", "program": "our DFT code", "known_error": "In our tests on 61 crystals, our DFT code and VASP agreed within 0.05 eV on a centre and 1 point on a share nine times in ten, but another choice of orbitals often changes a share by 10 to 60% of itself, and typically moves a centre by 0.1 eV, or by 0.3 for an early metal's d and 0.7 for a metal's p."}, "notes": ["Our DFT code projects the states on free atoms' orbitals, made orthogonal by Löwdin's method, and our own script averages over energy, so counts and shares are approximate.", "A shell's centre is the mean energy of the middle 80% of its filled states, over all its element's atoms, and its marks are the means around their 10% and 90% points. Its count includes its share of the bonds, so a formally empty shell has one too.", "Energies are from the valence-band top, and states are counted down to −17 eV. A shell may have gaps between its marks, so its centre is a mean and needn't be a level. Weight in a distant band can pull a mark far out, and the centre too.", "The shares of the highest filled and the lowest empty state are means over any states that are degenerate with them. Those within 0.3 eV can differ, since a flatter band nearby can outweigh that state.", "The rest of the states lies in shells that aren't named, such as most elements' outer s, or in no orbital, as between the atoms. Most metals' empty p shells aren't projected on, so their neighbours' counts and shares take in part of that weight.", "The empty d shell of Ba is projected on for the shares, and not for the counts.", "The d shell of Ba is wide enough to take in part of the neighbours' states, so its weight in the filled states can be too high.", "These states are calculated without spin–orbit coupling, which would split Ba 5p and Ta 5d.", "The remaining notes are on the crystal's structure and ground state.", "r²SCAN can choose the wrong magnetic order, or give one to a crystal that really has none."], "caution": "The crystal's structure or ground state is in some doubt; see the notes after the results.", "values": {"filled_shells": {"Ba 5p": {"electrons_per_atom": 6.0, "centre_eV": -13.78, "lower_mark_eV": -14.7, "upper_mark_eV": -12.7}, "Cr 3d": {"electrons_per_atom": 4.8, "centre_eV": -3.16, "lower_mark_eV": -6.3, "upper_mark_eV": -1.6}, "Ta 5d": {"electrons_per_atom": 3.7, "centre_eV": null, "lower_mark_eV": null, "upper_mark_eV": -0.9}, "S 3p": {"electrons_per_atom": 5.0, "centre_eV": -3.69, "lower_mark_eV": -5.4, "upper_mark_eV": -2.0}}, "shares_within_0.3_eV_of_the_valence_band_top_percent": {"Ta 5d": 47, "S 3p": 26, "Cr 3d": 18, "Ba 5d": 4, "the rest": 6}, "shares_within_0.3_eV_of_the_conduction_band_bottom_percent": {"Cr 3d": 32, "S 3p": 24, "Ta 5d": 22, "Ba 5d": 14, "the rest": 8}, "shares_of_the_highest_filled_state_percent": {"Ta 5d": 49, "S 3p": 28, "Cr 3d": 13, "Ba 5d": 4, "the rest": 5}, "shares_of_the_lowest_empty_state_percent": {"Ta 5d": 49, "Ba 5d": 22, "S 3p": 17, "Cr 3d": 5, "the rest": 7}, "other_spins_edge_below_the_valence_band_top_eV": 1.36, "other_spins_edge_above_the_conduction_band_bottom_eV": 0.04, "top_and_bottom_have_opposite_spins": false}, "structure": {"cell": {"a": 11.974, "c": 9.35}, "sites": [["Ba", "3e", 0.3789, 0, 0], ["Ba", "3f", 0.3156, 0, 0.5], ["Ba", "6g", 0.0452, 0.7077, 0.2426], ["Cr", "2c", 0, 0, 0.3329], ["Cr", "2d", "1/3", "2/3", 0.1027], ["Cr", "2d", "1/3", "2/3", 0.4379], ["Ta", "1a", 0, 0, 0], ["Ta", "2d", "1/3", "2/3", 0.7525], ["S", "3f", 0.8442, 0, 0.5], ["S", "6g", 0.0148, 0.1646, 0.8248], ["S", "6g", 0.164, 0.5196, 0.2681], ["S", "6g", 0.1883, 0.6877, 0.9405], ["S", "6g", 0.1884, 0.6897, 0.5892]], "relaxed_in": "r²SCAN", "starting_structure": "a guess, made by putting other elements into another crystal's structure, and relaxing or resizing it with learned potentials"}, "ground_state": {"method": "r²SCAN", "program": "our DFT code", "energy_above_hull_meV_per_atom": 0, "magnetic_order": "ferrimagnetic", "kind_of_order_is_decided_in_this_method": false}, "notes_on_the_results": {"notes": ["Part of Ta 5d lies far down, among the s bands, which pull its lower mark down to −10.5 eV, and can pull its centre too, which comes out at −4.35 eV, so neither is given as a value.", "The highest energy at which Ba 5p holds most of the states is −13.39 eV, with no empty range between that and the next filled states.", "The remaining notes are on the crystal's structure and ground state.", "The magnetic order is undecided, since the lowest states are too close to rank with confidence.", "Without a U, the gap in r²SCAN of a compound with moments on an open d shell can be several times too narrow."]}, "run_times": {"this_property": ["Our DFT code, r²SCAN single point with density of states, 2 runs (48 atoms, 3×3×3 k-mesh, 6×6×6 k-mesh for the density of states, spin-polarised): 12 to 15 min each on 16 vCPUs (AMD EPYC).", "Of these, the runs added for the analysis of the shells (methods run: r²SCAN) used 3.3 vCPU-hours.", "Of these, the runs added for the analysis of the band edges (methods run: r²SCAN) used 4.0 vCPU-hours.", "A calculation may also rest on runs that weren't added for it."]}}